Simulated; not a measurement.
{"formula": "Ca2InSi", "space_group": "P2_1/m", "property": "plasma frequency and Fermi velocity", "method": {"name": "r²SCAN", "program": "The DFT code and BoltzTraP2 26.3.1", "known_error": "In our tests on 28 metals, its plasma frequencies missed the measured ones by 13% in the median and were mostly too high, most of all in the magnets Fe and FeSn, at 1.7 and 2.6 times the measured."}, "notes": ["BoltzTraP2 interpolated the bands from 270 irreducible k-points. The sums over the Fermi surface are at 300 K, without spin–orbit coupling. The plasma frequency is Drude's, unscreened. All electrons are taken to have one mean free path λ, which isn't calculated. Correlations that make electrons heavier are left out."], "values": {"plasma_frequency_eV": 2.45, "rms_fermi_velocity_1e5_m_per_s": 4.09, "resistivity_times_mean_free_path_1e-16_ohm_m2": 36.0, "lowest_plasma_frequency_eV": 1.45, "highest_plasma_frequency_eV": 3.21, "resistivity_times_mean_free_path_along_best_axis_1e-16_ohm_m2": 23.3, "resistivity_times_mean_free_path_along_worst_axis_1e-16_ohm_m2": 79.4}, "structure": {"cell": {"a": 6.112, "b": 4.271, "c": 8.841, "beta": 107.46}, "sites": [["Ca", "2e", 0.1915, 0.25, 0.4199], ["Ca", "2e", 0.7254, 0.25, 0.9387], ["In", "2e", 0.6302, 0.25, 0.2859], ["Si", "2e", 0.1477, 0.25, 0.7871]], "relaxed_in": "r²SCAN", "starting_structure": "a guess, made by putting other elements into a known structure and scaling its cell"}, "ground_state": {"method": "r²SCAN", "program": "dft", "energy_above_hull_meV_per_atom": 54, "magnetic_order": "none"}, "notes_on_the_results": {"notes": ["The plasma frequency is 3.21 eV at 15° from the normal to the ab plane, 2.38 along b and 1.45 at 15° from a, with a root mean square of 2.45. On their own k-mesh, these sums have 0.38 states per eV and atom at the Fermi level.", "The resistivity times λ is 23.3 × 10⁻¹⁶ Ω m² at 14° from the normal to the ab plane, 35.9 along b and 79.4 at 14° from a, with a harmonic mean of 36.0.", "The remaining notes are on the crystal's structure and ground state.", "Another structure of this formula, one built by analogy with a form of Ca₂GaSi, in space group Amm2, lies 11 meV per atom below the crystal."]}, "run_times": {"this_property": ["r²SCAN single point with band energies, 3 runs (8 atoms, 240 k-points): from 9 s (bands at 104 k-points) to 13 s (bands at 320 k-points) on 16 vCPUs (AMD EPYC), summing to 32 s.", "BoltzTraP2, band interpolation and Boltzmann transport, 2 runs (8 atoms, 4 bands): 3 s (104 irreducible k-points) and 3 s (270 irreducible k-points) on 4 vCPUs (AMD EPYC).", "Together these used 8.9 vCPU-minutes."]}}